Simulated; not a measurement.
{"formula": "Fr2Ag2ZrSe4", "space_group": "C222", "property": "phonon spectrum", "method": {"name": "harmonic phonons by finite displacements in r²SCAN+rVV10", "program": "The DFT code for the forces and phonopy 4.13 for the interpolation, with our own scripts for the force constants and sums", "known_error": "In our tests of r²SCAN on insulators without moments, the highest optical frequency at Γ, without any longitudinal shift, was typically 1.3% from the measured one (91 crystals) and the entropy at 298 K 1.2% (62), with nine in ten within about 6 and 4%, but one soft polar mode was 30% too low."}, "notes": ["The force constants are from frozen waves at 6 distinct wavevectors, on a superlattice that is at least 12 Å across.", "The LO–TO splitting is from Born charges and ε∞ found by perturbation theory with r²SCAN.", "The optical frequencies at Γ are without the shift of the longitudinal modes.", "The sums over the modes are given whether or not the crystal survives to each temperature, and leave out anharmonicity and thermal expansion.", "An instability between the calculated wavevectors could be missed, as could a weak one to a uniform strain.", "The Debye temperature is that of a Debye spectrum with the same mean frequency, and can lie far from the usual one, which rests on the sound waves.", "The dispersion's lines are in the reciprocal axes of the conventional cell, and run from Γ up to the wave that doubles the primitive cell. A point with * is interpolated, which is least sure for the lowest branches, and can make a real mode imaginary. At ζ = 0 the longitudinal modes have their shift for that direction.", "Wavevectors q are in the reciprocal axes of the conventional cell. After ≡ comes the shortest equivalent one.", "The vibrations are calculated without spin–orbit coupling, which can shift them with such heavy atoms.", "The remaining notes are on the crystal's structure and ground state.", "Nearly all the compounds of Fr from which the hull is built are copies of like elements' compounds, so a missing competing phase is likelier than usual.", "r²SCAN+rVV10 puts Cu's and Ag's filled d levels too high, so such a compound's gap is typically 0.6 to 1.1 eV too narrow, and can close."], "values": {"has_imaginary_modes": false, "highest_frequency_cm-1": 284, "optical_frequencies_at_gamma_cm-1": [30, 41, 47, 48, 49, 50, 55, 59, 64, 84, 106, 106, 111, 112, 116, 120, 142, 150, 154, 155, 217, 270, 273, 273], "highest_longitudinal_frequency_at_gamma_cm-1": 284, "frequencies_at_zone_boundary_cm-1": {"q = (0, 0, 1/2)": [25, 29, 34, 39, 41, 45, 46, 46, 51, 57, 60, 82, 84, 84, 106, 114, 114, 120, 124, 138, 150, 157, 158, 218, 271, 272, 283], "q = (1, 0, 0) ≡ (0, 1, 0)": [26, 30, 31, 37, 43, 43, 45, 49, 53, 54, 56, 57, 85, 106, 107, 115, 115, 116, 117, 142, 150, 155, 155, 217, 269, 274, 281], "q = (1/2, 1/2, 1/2)": [28, 30, 32, 36, 40, 44, 46, 47, 57, 62, 79, 80, 80, 83, 89, 117, 119, 123, 126, 134, 153, 156, 156, 218, 274, 277, 278], "q = (1/2, 1/2, 0)": [30, 30, 34, 35, 41, 43, 48, 50, 51, 55, 58, 84, 84, 85, 106, 113, 117, 118, 120, 140, 153, 154, 158, 218, 272, 272, 280], "q = (1, 0, 1/2) ≡ (0, 1, 1/2)": [32, 32, 32, 37, 40, 45, 45, 49, 52, 56, 59, 82, 83, 86, 106, 116, 116, 118, 120, 139, 148, 157, 159, 217, 274, 275, 276]}, "dispersion_cm-1": {"(ζ, 0, 0)": {"ζ = 0": [0, 0, 0, 32, 41, 47, 48, 49, 50, 55, 62, 64, 84, 106, 108, 111, 113, 116, 120, 142, 150, 155, 158, 217, 273, 273, 282], "ζ = 1/2*": [29, 32, 32, 37, 43, 44, 46, 47, 52, 53, 60, 83, 85, 85, 106, 113, 117, 119, 120, 140, 153, 154, 158, 218, 271, 274, 280], "ζ = 1": [26, 30, 31, 37, 43, 43, 45, 49, 53, 54, 56, 57, 85, 106, 107, 115, 115, 116, 117, 142, 150, 155, 155, 217, 269, 274, 281]}, "(0, ζ, 0)": {"ζ = 0": [0, 0, 0, 30, 43, 47, 48, 49, 51, 55, 59, 70, 88, 106, 106, 112, 115, 116, 120, 142, 150, 154, 155, 217, 270, 273, 280], "ζ = 1/2*": [17, 18, 27, 30, 44, 44, 47, 48, 52, 54, 58, 66, 86, 106, 106, 113, 115, 116, 119, 142, 150, 154, 155, 217, 270, 273, 281], "ζ = 1": [26, 30, 31, 37, 43, 43, 45, 49, 53, 54, 56, 57, 85, 106, 107, 115, 115, 116, 117, 142, 150, 155, 155, 217, 269, 274, 281]}, "(0, 0, ζ)": {"ζ = 0": [0, 0, 0, 30, 41, 48, 49, 49, 50, 58, 59, 64, 84, 106, 108, 111, 112, 116, 120, 142, 154, 155, 155, 217, 270, 273, 284], "ζ = 1/4*": [17, 20, 33, 35, 38, 46, 46, 49, 51, 58, 62, 64, 84, 100, 106, 112, 113, 118, 122, 140, 151, 156, 158, 217, 270, 272, 283], "ζ = 1/2": [25, 29, 34, 39, 41, 45, 46, 46, 51, 57, 60, 82, 84, 84, 106, 114, 114, 120, 124, 138, 150, 157, 158, 218, 271, 272, 283]}}, "density_of_states": {"bin_width_cm-1": 20, "percent_of_modes": [1, 15, 22, 6, 8, 13, 7, 12, 0, 0, 4, 0, 0, 10, 1]}, "mean_frequency_cm-1": 109, "mean_frequency_by_element_cm-1": {"Fr": 43, "Ag": 81, "Zr": 199, "Se": 134}, "debye_temperature_of_the_mean_frequency_K": 209, "widest_gap_cm-1": 58, "branch_groups": [{"branches": 19, "range_cm-1": [0, 126], "kinetic_energy_percent": {"Se": 34, "Fr": 32, "Ag": 28}}, {"branches": 4, "range_cm-1": [134, 159], "kinetic_energy_percent": {"Se": 82, "Ag": 16}}, {"branches": 1, "range_cm-1": [217, 219], "kinetic_energy_percent": {"Se": 99}}, {"branches": 3, "range_cm-1": [269, 284], "kinetic_energy_percent": {"Zr": 59, "Se": 39}}], "zero_point_energy_meV_per_atom": 20.3, "vibrational_free_energy_meV_per_atom": {"50 K": 18, "100 K": 9, "200 K": -23, "298 K": -67, "600 K": -245, "1000 K": -540}, "vibrational_entropy_J_per_K_mol_atoms": {"50 K": 11.0, "100 K": 22.8, "200 K": 37.9, "298 K": 47.3, "600 K": 64.5, "1000 K": 77.2}, "isochoric_heat_capacity_J_per_K_mol_atoms": {"50 K": 13.7, "100 K": 19.8, "200 K": 23.3, "298 K": 24.1, "600 K": 24.7, "1000 K": 24.9}, "isochoric_specific_heat_at_298_K_J_per_g_K": 0.203, "mean_on_site_force_constant_N_per_m": {"Fr": 27, "Ag": 53, "Zr": 261, "Se": 104}, "rms_displacement_along_one_axis_at_298_K_Å": {"Fr": 0.154, "Ag": 0.154, "Zr": 0.101, "Se": 0.126}, "rms_displacement_along_one_axis_at_0_K_Å": {"Fr": 0.044, "Ag": 0.051, "Zr": 0.038, "Se": 0.047}, "rms_displacement_by_axis_at_298_K_Å": {"Fr": {"a": 0.159, "b": 0.158, "c": 0.145}, "Ag": {"a": 0.148, "b": 0.166, "c": 0.146}, "Zr": {"a": 0.097, "b": 0.11, "c": 0.096}, "Se": {"a": 0.122, "b": 0.134, "c": 0.123}}}, "structure": {"cell": {"a": 6.303, "b": 14.521, "c": 6.296}, "sites": [["Fr", "4k", 0.25, 0.25, 0.2694], ["Ag", "2a", 0, 0, 0], ["Ag", "2c", 0.5, 0, 0.5], ["Zr", "2b", 0, 0.5, 0], ["Se", "8l", 0.2335, 0.3976, 0.7683]], "relaxed_in": "r²SCAN+rVV10", "starting_structure": "a guess, made by putting other elements into another crystal's structure, with its cell estimated from like compounds, by learned potentials and a fit to DFT's volumes"}, "ground_state": {"method": "r²SCAN+rVV10", "program": "dft", "energy_above_hull_meV_per_atom": 0, "magnetic_order": "none"}, "notes_on_the_results": {"notes": ["The zone's boundary is listed only where a wave doubles the cell. The softest mode there has 53% of its kinetic energy on Fr and 32% on Se, and moves the atoms mostly along a."]}, "run_times": {"this_property": ["r²SCAN+rVV10 single point (9 atoms, 128 k-points): 4.0 min on 4 vCPUs (Intel Xeon).", "r²SCAN+rVV10 single point, 67 runs: from 92 s to 9.4 min (both of those: 9 atoms, 128 k-points) on 16 vCPUs, summing to 4.3 h.", "r²SCAN DFPT permittivity and Born charges with their ground state (9 atoms, 75 k-points, 768-point k-mesh for the field's response in a reduced basis): 10 min on 16 vCPUs (Intel Xeon).", "phonopy, phonon spectrum and thermal properties from given force constants (9 atoms): 2 s on 4 vCPUs (AMD EPYC).", "phonopy, phonon density of states from given force constants (9 atoms): 1 s on 4 vCPUs (AMD EPYC).", "phonopy, phonon dispersion from given force constants (9 atoms): 1 s on 4 vCPUs (AMD EPYC).", "Together these used 72 vCPU-hours."]}}